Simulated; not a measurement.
{"what": "One O atom of 5 eV hits fluorinated monoclinic HfO₂(-111), with 18.3 F per nm², along the normal, as an ion from a plasma would", "aimed_at": "point 1 of an evenly scattered sequence", "series": "Other records change one of the energy, the projectile, the angle, the aim and the surface.", "method": "Born–Oppenheimer dynamics on r²SCAN forces from plane-wave PAW DFT in VASP, at a cutoff of 400 eV, with the PAW files F_GW_new, Hf_sv_GW and O_GW_new, the Γ point, Gaussian smearing of 0.08 eV and no dipole correction. Our script moved the atoms by velocity Verlet, with a varying time step. The slab was relaxed in r²SCAN, to forces of 0.04 eV/Å, and starts at rest, with no thermal or zero-point motion. The O arrives as a neutral atom with 5 eV far from the surface, and stands for an ion that has been neutralised on its way in. It starts spin-polarised, and the total spin is free to change. A lower spin is tried as it nears an atom, and is taken once it's the lower state, with the difference going into the projectile's motion. The atoms at the slab's back are on weak springs, with friction and a mass of at least 16 daltons, so that they take up the shock as a deep solid would. Atoms over 4.6 Å to the side of the first contact have a weaker friction, which takes up what would have spread sideways, unless the projectile has touched them or they're off their sites. Spin-polarised states are tried as atoms come loose. They're also tried every 70 steps while a bond is broken. If a trial's state is lower, and the atom or group that gains the moment is loose, that gets the difference back as motion, having been pulled back by too high a state. Otherwise the difference is lost. Whatever comes clear of the slab is taken out of the cell, and its energy is corrected for the rest of its way by calculating it and the slab apart. The run ends 60 fs after the last atom had 1 eV or was on its way out, or at a limit of time or steps. It goes on for up to 510 fs after the hardest collision while a halogen, or a projectile heavier than He, is driven in and most of the energy is potential, since it may then rebound. If a bond has changed, an atom other than H is over 2 Å from its place, or the slab has gained or lost an atom, it's then relaxed with its back held, which is a sudden quench.", "surface": "The slab was cut from the bulk crystal, with 3 trilayers, of which the lowest is held. Some of the top layer's O were each exchanged for two F, at places that were sought with the learned potential PET-MAD and ranked in r²SCAN+rVV10. That layer is an oxyfluoride, with about a quarter of the F below the surface. Its back has the same ending, which is held too. The cell is Hf₃₆O₄₈F₄₈, over 131 Å², and 10.8 Å thick. Here only 45 atoms count as its back, and the rest are free.", "known_errors": "This is one trajectory, and no yield or mean. The first collision changes smoothly with the aim and the energy, but what leaves and what damage stays can change wholly with a shift of a few tenths of an Å, as a real surface's vibrations would bring. The surface is undamaged, where one under a plasma is soon disordered. The electrons stay in their ground state, so an ion's neutralisation energy and any heating of the electrons are left out. Along the part of its path that lies no more than 1 Å outside the slab, Lindhard and Scharff's formula puts the projectile's loss to them at 1.0 eV (19% of its energy), which is only a rough guide for so slow an atom, and ignores the slab's gap, which should lessen it. A real atom needs spin–orbit coupling to change its total spin, and so may well keep it through a collision in which this one loses it. The usual cells' sizes and frictions were tested with the learned potential NEP89 and a ZBL repulsion, on 780 impacts of Ar at 25 to 75 eV on 13 surfaces, against cells of about 800 to 1,500 atoms, which for the amorphous ones were wider but no deeper. The projectile's fate was the same in 97%, and the energy that it kept differed by a mean 0.4% of the impact's. Where either cell lost an atom off its top, both lost as many in about 70%. The counts of broken bonds differed by 28% of their mean. This sort of impact hasn't been checked against measurements.", "doubts": ["Some of these results are doubtful; see the notes after them."], "depths": "Depths count down from the host's top, which is the highest atom of its own elements in the slab at rest, outside any loose molecule, and are negative above that. Bonds are judged by distance.", "first_atoms_near_the_line_of_flight_in_r²SCAN": [{"atom": "F", "depth_Å": -0.96, "off_the_line_by_Å": 1.14, "bonded_to": "2 Hf", "its_shortest_bond_Å": 2.0, "Bader_charge_e": -0.71}, {"atom": "Hf", "depth_Å": 0.48, "off_the_line_by_Å": 1.3, "bonded_to": "3 O and 4 F", "its_shortest_bond_Å": 1.96, "Bader_charge_e": 2.69}, {"atom": "O", "depth_Å": 0.09, "off_the_line_by_Å": 1.92, "bonded_to": "3 Hf", "its_shortest_bond_Å": 1.96, "Bader_charge_e": -1.25}, {"atom": "F", "depth_Å": 1.08, "off_the_line_by_Å": 0.93, "bonded_to": "3 Hf", "its_shortest_bond_Å": 2.13, "Bader_charge_e": -0.78}], "the_hardest_collision": {"about": "The step with the greatest force on the projectile, before anything had left. Its potential energy counts from the slab at rest and the projectile far away, and is a single point in each method on r²SCAN's structures.", "fs": 111.8, "depth_Å": -0.15, "nearest_atom": "O", "distance_Å": 1.28, "r²SCAN_force_eV_per_Å": 10.8, "the_projectile's_kinetic_energy_eV": 0.07, "potential_energy_eV": {"r²SCAN": 2.62, "r²SCAN+rVV10": 2.44, "PBEsol": 1.65, "RPBE": 3.21}, "the_methods'_spread": "1.56 eV, which is 31% of the impact's energy"}, "afterwards": {"about": "The slab was relaxed in r²SCAN to forces of 0.07 eV/Å, which can leave a few tenths of an eV of strain. The lasting energy is that of this slab over the untouched slab's and the free projectile's. The other methods' are single points on r²SCAN's structures.", "lasting_energy_eV (negative is downhill)": {"r²SCAN": -1.24, "r²SCAN+rVV10": -1.32, "PBEsol": -1.96, "RPBE": -1.15}, "methods_on_its_sign": "they agree", "the_projectile's_place": "-1.80 0.65 0.94"}, "starting_structure": {"about": "36 atoms at and beneath the first contact, relaxed in r²SCAN. All places are in Cartesian Å, with x and y from the aim, and z from the host's top. The line of flight crosses x = y = 0 at z = 3.78.", "cell": [[11.87, 0.0, 0.0], [-4.945, 11.033, 0.0], [0.0, 0.0, 24.8]], "r²SCAN_gap_on_these_k-points_eV": 5.22, "atoms": ["F -0.35 3.53 1.78", "F -1.01 -3.82 1.78", "F 1.84 -3.21 1.19", "F -3.76 0.47 1.19", "F 0.22 -1.12 0.96", "F 2.80 -0.61 0.89", "F -2.80 3.07 0.89", "F 1.07 1.84 0.64", "F -2.29 -2.15 0.33", "F 3.97 1.53 0.33", "Hf -0.69 3.01 0.00", "Hf -1.35 -4.34 0.00", "O -1.52 1.18 -0.09", "Hf 1.99 -2.06 -0.30", "Hf -3.61 1.62 -0.29", "Hf -1.10 -0.69 -0.48", "F -0.04 -2.76 -0.73", "F 0.62 4.60 -0.72", "Hf 2.21 1.47 -0.98", "Hf -4.06 -2.20 -0.98", "F 0.90 -0.24 -1.08", "O -3.17 -0.35 -1.21", "O 3.09 3.33 -1.21", "O 2.43 -4.02 -1.21", "O 3.35 -0.26 -1.43", "O -2.25 3.42 -1.43", "O 0.46 2.26 -1.71", "O -1.10 -1.10 -2.42", "O 1.71 -2.06 -2.73", "O 2.50 1.56 -3.08", "Hf -2.79 -0.16 -3.35", "O -1.51 1.39 -3.54", "Hf 2.99 -0.50 -3.55", "Hf 0.44 2.02 -3.77", "Hf -0.03 -2.00 -3.97", "O 0.94 -0.04 -4.25"]}, "notes_on_the_results": {"doubts": ["The total energy rose by up to 0.42 eV (8% of the impact's energy)."]}, "run_times": ["r²SCAN relaxation in VASP (132 atoms): 1,731 s on 32 vCPUs (AMD EPYC).", "single points of a free atom or molecule in VASP, in several spin states (r²SCAN) (1 atoms): 85 s on 16 vCPUs (AMD EPYC).", "a leg of a r²SCAN trajectory in VASP, 4 runs (133 atoms): 2,202 to 7,945 s each on 32 vCPUs (AMD EPYC, Intel Xeon).", "single points in VASP (r²SCAN, r²SCAN+rVV10, PBEsol, RPBE), 3 runs (132 to 133 atoms): 383 to 573 s each on 32 vCPUs (AMD EPYC, Intel Xeon).", "single points of a free atom or molecule in VASP, in several spin states (r²SCAN, r²SCAN+rVV10, PBEsol, RPBE) (1 atoms): 234 s on 16 vCPUs (AMD EPYC).", "r²SCAN relaxation in VASP, after an impact (133 atoms): 2,683 s on 32 vCPUs (AMD EPYC).", "r²SCAN single point in VASP, with Bader's charges by critic2 (132 atoms): 262 s on 32 vCPUs (AMD EPYC).", "PBEsol relaxation in VASP (132 atoms): 519 s on 32 vCPUs (AMD EPYC).", "single points of a free atom or molecule in VASP, in several spin states (PBEsol) (1 atoms): 18 s on 16 vCPUs (AMD EPYC).", "a leg of a PBEsol trajectory in VASP, 2 runs (133 atoms): 1,652 to 7,244 s each on 32 vCPUs (Intel Xeon).", "PBEsol relaxation in VASP, after an impact (133 atoms): 1,800 s on 32 vCPUs (Intel Xeon).", "RPBE relaxation in VASP (132 atoms): 3,435 s on 32 vCPUs (AMD EPYC).", "single points of a free atom or molecule in VASP, in several spin states (RPBE) (1 atoms): 15 s on 16 vCPUs (AMD EPYC).", "a leg of a RPBE trajectory in VASP, 2 runs (133 atoms): 4,408 to 7,338 s each on 32 vCPUs (AMD EPYC).", "RPBE relaxation in VASP, after an impact (133 atoms): 1,993 s on 32 vCPUs (AMD EPYC)."]}